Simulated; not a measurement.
{"formula": "Y3TiO5(OH)3", "space_group": "P2_1/m", "property": "orbital make-up of the electronic states", "method": {"name": "r²SCAN, with Löwdin's projections of the states", "program": "our DFT code", "known_error": "In our tests on 61 crystals, our DFT code and VASP agreed within 0.05 eV on a centre and 1 point on a share nine times in ten, but another choice of orbitals often changes a share by 10 to 60% of itself, and typically moves a centre by 0.1 eV, or by 0.3 for an early metal's d and 0.7 for a metal's p."}, "notes": ["Our DFT code projects the states on free atoms' orbitals, made orthogonal by Löwdin's method, and our own script averages over energy, so counts and shares are approximate.", "A shell's centre is the mean energy of the middle 80% of its filled states, over all its element's atoms, and its marks are the means around their 10% and 90% points. Its count includes its share of the bonds, so a formally empty shell has one too.", "What a shell has below the lowest energy that is counted, as in the 2s bands of N, O and F, is left out, so its count can be short.", "Energies are from the valence-band top, and states are counted down to −12 eV. A shell may have gaps between its marks, so its centre is a mean and needn't be a level. Weight in a distant band can pull a mark far out, and the centre too.", "The shares of the highest filled and the lowest empty state are means over any states that are degenerate with them. Those within 0.3 eV can differ, since a flatter band nearby can outweigh that state.", "The rest of the states lies in shells that aren't named, such as most elements' outer s, or in no orbital, as between the atoms. Most metals' empty p shells aren't projected on, so their neighbours' counts and shares take in part of that weight.", "The d shell of Y is wide enough to take in part of the neighbours' states, so its weight in the filled states can be too high.", "The remaining notes are on the crystal's structure and ground state.", "In a wide-gap oxide of Ti, V, Nb, Ta, Mo or W, the gap in r²SCAN is typically 0 to 15% below the measured edge of absorption, by our tests."], "structure": {"cell": {"a": 5.553, "b": 10.35, "c": 5.901, "beta": 105.2}, "sites": [["Y", "2e", 0.2245, 0.25, 0.1985], ["Y", "4f", 0.3168, 0.0398, 0.6966], ["Ti", "2e", 0.8106, 0.25, 0.5341], ["O", "2e", 0.4326, 0.25, 0.8945], ["O", "2e", 0.9306, 0.25, 0.8444], ["O", "4f", 0.0029, 0.6241, 0.5952], ["O", "4f", 0.2721, 0.0184, 0.0633], ["O", "4f", 0.4607, 0.6294, 0.5411], ["H", "2e", 0.6122, 0.25, 0.9133], ["H", "4f", 0.1582, 0.5477, 0.0869]], "relaxed_in": "r²SCAN", "starting_structure": "a guess, made by putting other elements into another crystal's structure, and relaxing or resizing it with learned potentials"}, "values": {"filled_shells": {"Y 4d": {"electrons_per_atom": 1.1, "centre_eV": -2.35, "lower_mark_eV": -4.5, "upper_mark_eV": -0.9}, "Ti 3d": {"electrons_per_atom": 2.0, "centre_eV": -2.54, "lower_mark_eV": -3.3, "upper_mark_eV": -1.3}, "O 2p": {"electrons_per_atom": 4.9, "centre_eV": -1.86, "lower_mark_eV": -4.3, "upper_mark_eV": -0.5}, "H 1s": {"electrons_per_atom": 0.3, "centre_eV": -5.23, "lower_mark_eV": -5.7, "upper_mark_eV": -3.8}}, "shares_within_0.3_eV_of_the_valence_band_top_percent": {"O 2p": 94, "Y 4d": 3, "Ti 3d": 1, "the rest": 2}, "shares_within_0.3_eV_of_the_conduction_band_bottom_percent": {"Ti 3d": 80, "O 2p": 12, "Y 4d": 6, "the rest": 2}, "shares_of_the_highest_filled_state_percent": {"O 2p": 95, "Ti 3d": 2, "Y 4d": 1, "the rest": 2}, "shares_of_the_lowest_empty_state_percent": {"Ti 3d": 80, "Y 4d": 10, "O 2p": 8, "the rest": 2}}, "ground_state": {"method": "r²SCAN", "program": "our DFT code", "energy_above_hull_meV_per_atom": 0, "magnetic_order": "none"}, "run_times": {"this_property": ["Our DFT code, r²SCAN single point with density of states (30 atoms, 75 k-points, 660-point k-mesh for the density of states): 96 s on 16 vCPUs (Intel Xeon)."]}}